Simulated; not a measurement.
{"series": "Ordered monolayers: R = dodecyl; bare TiC(100); 3.57 molecules per nm²", "what_changes": "the head", "about": "These values are gathered from the members' own records, and the series may have further members that aren't given here. A pair of members is compared in the methods that have both. The methods disagree on it if two put it in opposite orders, each by more than any stated margin, and it's otherwise too close to tell if one is within that margin. Signs are counted likewise. A percentage is null where the mean size is within the margin. Agreement between methods doesn't show that they're right.", "quantities": [{"quantity": "the energy of the equation, per molecule, in eV", "methods_and_checks": ["Plane-wave PAW DFT in VASP 6.6.1, at 0 K with no vibrations. rev-vdW-DF2 relaxed the structures, and r²SCAN+rVV10, optB88-vdW and BEEF-vdW are single points on those. This slab is thin: with four more planes, two layers' changes of work function moved by 0.10 and 0.06 eV (5 and 19%), and the energy moved by at most 0.05 eV (4%). These calculations missed our marks against measured monolayers, as their changes of work function are off by 69 to 87%, mostly too negative, and their energies are unchecked. A second, harder search of 55 random layers found a packing over 0.1 eV lower for 3 of them, by up to 0.3 eV (16%). It moved their changes of work function, which depend strongly on the packing, by about 0.14 eV (12%) on average, and by up to 1.6 eV."], "members": [{"member": "R–COOH → RCOO* + ½ H₂", "rev-vdW-DF2": -1.97, "r²SCAN+rVV10": -2.02, "optB88-vdW": -2.53, "BEEF-vdW": -1.66}, {"member": "R–NH₂ → RNH₂*", "rev-vdW-DF2": -1.79, "r²SCAN+rVV10": -1.93, "optB88-vdW": -2.25, "BEEF-vdW": -1.17}, {"member": "R–PO(OH)₂ → RPO₃H* + ½ H₂", "rev-vdW-DF2": -2.73, "r²SCAN+rVV10": -2.87, "optB88-vdW": -3.33, "BEEF-vdW": -2.15}, {"member": "R–SH → RS* + ½ H₂", "rev-vdW-DF2": -1.88, "r²SCAN+rVV10": -1.91, "optB88-vdW": -2.22, "BEEF-vdW": -1.22}], "agreement": {"margin": 0.1, "all methods": {"on_each_member's_sign": {"agree": 4, "disagree": 0}, "on_each_pair's_order": {"agree": 3, "disagree": 0, "too_close_to_tell": 3}}, "r²SCAN+rVV10 against rev-vdW-DF2": {"on_each_member's_sign": {"agree": 4, "disagree": 0}, "on_each_pair's_order": {"agree": 3, "disagree": 0, "too_close_to_tell": 3}, "mean_difference": -0.09, "mean_absolute_difference_as_percent_of_the_mean_size": 4.3, "mean_absolute_difference_in_changes_between_members_as_percent_of_their_mean_size": 14.4}, "optB88-vdW against rev-vdW-DF2": {"on_each_member's_sign": {"agree": 4, "disagree": 0}, "on_each_pair's_order": {"agree": 4, "disagree": 0, "too_close_to_tell": 2}, "mean_difference": -0.49, "mean_absolute_difference_as_percent_of_the_mean_size": 23.4, "mean_absolute_difference_in_changes_between_members_as_percent_of_their_mean_size": 30.2}, "BEEF-vdW against rev-vdW-DF2": {"on_each_member's_sign": {"agree": 4, "disagree": 0}, "on_each_pair's_order": {"agree": 4, "disagree": 0, "too_close_to_tell": 2}, "mean_difference": 0.542, "mean_absolute_difference_as_percent_of_the_mean_size": 25.9, "mean_absolute_difference_in_changes_between_members_as_percent_of_their_mean_size": 37.5}}}, {"quantity": "the change of work function, in eV", "methods_and_checks": ["Plane-wave PAW DFT in VASP 6.6.1, at 0 K with no vibrations. rev-vdW-DF2 relaxed the structures, and r²SCAN+rVV10, optB88-vdW and BEEF-vdW are single points on those. This slab is thin: with four more planes, two layers' changes of work function moved by 0.10 and 0.06 eV (5 and 19%), and the energy moved by at most 0.05 eV (4%). These calculations missed our marks against measured monolayers, as their changes of work function are off by 69 to 87%, mostly too negative, and their energies are unchecked. A second, harder search of 55 random layers found a packing over 0.1 eV lower for 3 of them, by up to 0.3 eV (16%). It moved their changes of work function, which depend strongly on the packing, by about 0.14 eV (12%) on average, and by up to 1.6 eV."], "members": [{"member": "R–COOH → RCOO* + ½ H₂", "rev-vdW-DF2": -0.41, "r²SCAN+rVV10": -0.39, "optB88-vdW": -0.39, "BEEF-vdW": -0.28}, {"member": "R–NH₂ → RNH₂*", "rev-vdW-DF2": -1.99, "r²SCAN+rVV10": -2.02, "optB88-vdW": -2.0, "BEEF-vdW": -1.96}, {"member": "R–PO(OH)₂ → RPO₃H* + ½ H₂", "rev-vdW-DF2": -0.16, "r²SCAN+rVV10": -0.12, "optB88-vdW": -0.15, "BEEF-vdW": -0.03}, {"member": "R–SH → RS* + ½ H₂", "rev-vdW-DF2": -1.8, "r²SCAN+rVV10": -1.88, "optB88-vdW": -1.78, "BEEF-vdW": -1.69}], "agreement": {"margin": 0.3, "all methods": {"on_each_member's_sign": {"agree": 2, "disagree": 0, "too_close_to_tell": 2}, "on_each_pair's_order": {"agree": 4, "disagree": 0, "too_close_to_tell": 2}}, "r²SCAN+rVV10 against rev-vdW-DF2": {"on_each_member's_sign": {"agree": 3, "disagree": 0, "too_close_to_tell": 1}, "on_each_pair's_order": {"agree": 4, "disagree": 0, "too_close_to_tell": 2}, "mean_difference": -0.0125, "mean_absolute_difference_as_percent_of_the_mean_size": 3.9, "mean_absolute_difference_in_changes_between_members_as_percent_of_their_mean_size": 6.0}, "optB88-vdW against rev-vdW-DF2": {"on_each_member's_sign": {"agree": 3, "disagree": 0, "too_close_to_tell": 1}, "on_each_pair's_order": {"agree": 4, "disagree": 0, "too_close_to_tell": 2}, "mean_difference": 0.01, "mean_absolute_difference_as_percent_of_the_mean_size": 1.4, "mean_absolute_difference_in_changes_between_members_as_percent_of_their_mean_size": 1.5}, "BEEF-vdW against rev-vdW-DF2": {"on_each_member's_sign": {"agree": 2, "disagree": 0, "too_close_to_tell": 2}, "on_each_pair's_order": {"agree": 4, "disagree": 0, "too_close_to_tell": 2}, "mean_difference": 0.1, "mean_absolute_difference_as_percent_of_the_mean_size": 9.2, "mean_absolute_difference_in_changes_between_members_as_percent_of_their_mean_size": 4.7}}}]}